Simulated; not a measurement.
{"material": "Pm-3m LaAlO₃(110) on F-43m BN(110)", "family": "junctions of semiconductors and insulators", "design": {"substrate": "BN F-43m", "film": "LaAlO3 Pm-3m", "fit": 1}, "method": "One abrupt interface between two stoichiometric slabs in vacuum, at 0 K, with the film strained to the substrate. Indices are on the axes of each space group's standard setting. Each crystal was relaxed beforehand in r²SCAN+rVV10 in VASP. The learned potential PET-MAD ranked its faces and endings, and with D3 chose the arrangement, and but for magnetic metals and some other magnets set the film's thinning and inner displacements and each slab's far face, which DFT holds as they are. r²SCAN+rVV10 in our DFT code (PAW, 480 eV, dipole correction) relaxed up to 6 Å on each side of the interface, and the same atoms of each slab alone, for up to three pairs of endings. The values are those of the pair with the highest work of separation less the cost of its two cuts, which is the potential's less what the bare slabs gain in DFT. Band edges are those of the unstrained bulk crystals in HSE06, plus any spin–orbit shift from r²SCAN in VASP, lined up by the atoms' potentials in each slab's middle, and followed to the interface along any field there.", "check_against_measurements": {"summary": "The valence offsets were compared with published measurements on 103 pairs, whatever face was measured, and the conduction offsets on 40, many of them derived from measured gaps. They were 0.91 and 0.93 eV off (root mean square). Half of the valence offsets were within 0.38 eV, but 19 missed by over 1 eV, and the worst by 3.9 eV. Sorted afterwards, those with a face that is said to be made neutral by a partly filled plane, or with a warning of a field, did no better than predicting no change, and those with a gap of over 6 eV were about 1.2 eV off. The work and the dipole are unchecked. About a fifth of the library was added after this comparison: most of its magnets, ordered alloys and semimetals, every crystal of over 24 atoms, and those with Pr, Nd or a noble gas.", "properties": {"valence offset": {"bar": "missed, with a mean error in a change of 0.92 eV, against a bar of 0.35 and 1.76 for predicting no change", "least_change_taken_as_resolved": "0.95 eV"}, "conduction offset": {"bar": "missed, with a mean error in a change of 0.70 eV, against a bar of 0.35 and 1.42 for predicting no change", "least_change_taken_as_resolved": "0.95 eV"}}}, "known_limit": "Our DFT code often warns that a k-mesh, which is shifted off Γ, lacks the crystal's symmetry. For 107 bulk crystals with that warning, the HSE06 gaps were within 0.1 eV of VASP's. Its effect on the slabs is untested.", "warnings": ["Nothing tests how far the two crystals would react in time, or whether this interface could be grown. Other faces, endings or oxygen contents can give very different values."], "caution": "Some of these results are doubtful; see the notes after them.", "substrate": {"formula": "BN", "space_group": "F-43m", "lattice_lengths_A": [3.611, 3.611, 3.611], "face": "(110)", "cells_in_the_ending": 1, "outer_planes_before_relaxing": "BN, BN at 1.3 Å, BN at 2.6 Å", "on_the_relaxed_bare_face": "each element's outermost atom lies at a depth of 0.0 Å for N and 0.2 Å for B", "hse06_gap_eV": 5.79, "r2scan_rvv10_gap_without_spin_orbit_coupling_eV": 4.96, "spin_orbit_coupling_included": false, "bare_ionisation_energy_eV": 7.97, "bare_electron_affinity_eV": 2.17}, "film": {"formula": "LaAlO3", "space_group": "Pm-3m", "lattice_lengths_A": [3.775, 3.775, 3.775], "face": "(110)", "cells_in_the_ending": 1, "outer_planes_before_relaxing": "O, LaAlO at 1.3 Å, O₂ at 2.7 Å (the cut goes through a plane of O₂, and leaves it partly filled, with O)", "on_the_relaxed_bare_face": "each element's outermost atom lies at a depth of 0.0 Å for O, 1.0 Å for La and 1.1 Å for Al", "note": "The lattice lengths are the unstrained crystal's, and the bare levels the strained film's.", "hse06_gap_eV": 4.87, "r2scan_rvv10_gap_without_spin_orbit_coupling_eV": 4.0, "spin_orbit_coupling_included": true, "bare_ionisation_energy_eV": 7.83, "bare_electron_affinity_eV": 2.96}, "fit": "1 cell of LaAlO₃(110) on 2 of BN(110), with [001] along [001], in 18.4 Å² and 79 atoms; the film is strained by −4.3% and −4.3% in the plane and +2.4% along its normal", "values": {"valence_offset_eV": -1.88, "conduction_offset_eV": -2.8, "work_of_separation_J_per_m2": 1.62, "shortest_distance_across_A": 1.53, "interface_dipole_eV": -2.02, "alignment": "staggered (type II), with the lower conduction edge in LaAlO₃ and the higher valence edge in BN"}, "standard_errors": {}, "definitions": {"valence_offset_eV": "The film's valence edge less the substrate's.", "conduction_offset_eV": "The film's conduction edge less the substrate's.", "work_of_separation_J_per_m2": "The energy to part the interface into two relaxed slabs, with the film still strained.", "shortest_distance_across_A": "The shortest distance between an atom of the substrate and one of the film.", "interface_dipole_eV": "How far joining raises the film's levels against the substrate's, from where a common vacuum level puts them."}, "search": ["the learned potential PET-MAD, with D3's dispersion, relaxed 32 placings, and has a work of separation of 1.97 J/m² for this one", "BN ends, before relaxing and in one cell of its face, in BN, BN at 1.3 Å, BN at 2.6 Å", "LaAlO₃ ends, before relaxing and in one cell of its face, in O, LaAlO at 1.3 Å, O₂ at 2.7 Å (the cut goes through a plane of O₂, and leaves it partly filled, with O)"], "other_endings": [], "bonding": "shortest distance across 1.53 Å (O–B, the film's atom first); contacts within 1.17 times their covalent radii and 0.7 Å of both atoms' shortest: O–B 5.4 per nm² at 1.53 Å, La–N 5.4 per nm² at 2.54 Å", "structure": {"cell_A": [[0.0, 3.611, 0.0], [-5.106, 0.0, 0.0], [0.0, 0.0, 46.08]], "symbols": "B N B N B N B N B N B N B N B N B N B N B N B N B N B N B N B N B N B N B N B N B N B N O La Al O O O La Al O O O La Al O O O La Al O O O La Al O O O La Al O O O La Al O O", "substrate_atoms": 44, "positions_from_the_learned_potential_A": [[-2.55, 3.42, 6.85], [-1.28, 2.76, 6.63], [-1.28, 1.8, 7.85], [-2.55, 0.92, 7.87], [-2.55, 3.61, 9.19], [-1.28, 2.71, 9.17], [-1.28, 1.81, 10.44], [-2.55, 0.9, 10.44], [-2.55, 3.61, 11.72], [-1.28, 2.71, 11.72], [-1.28, 1.81, 13.0], [-2.55, 0.9, 13.0], [-2.55, 0.0, 14.27], [-1.28, 2.71, 14.27], [-1.28, 1.81, 15.55], [-2.55, 0.9, 15.55], [-2.55, 0.0, 16.83], [-1.28, 2.7, 16.82], [-1.29, 1.79, 18.12], [-2.55, 0.91, 18.13], [-2.57, 3.55, 19.41], [-1.26, 2.72, 19.36], [-0.0, 3.42, 6.85], [-3.83, 2.76, 6.63], [-3.83, 1.8, 7.85], [-0.0, 0.92, 7.87], [-5.11, 3.61, 9.19], [-3.83, 2.71, 9.17], [-3.83, 1.81, 10.44], [-5.11, 0.9, 10.44], [0.0, 3.61, 11.72], [-3.83, 2.71, 11.72], [-3.83, 1.81, 13.0], [-5.11, 0.9, 13.0], [-5.11, 0.0, 14.27], [-3.83, 2.71, 14.27], [-3.83, 1.81, 15.55], [0.0, 0.9, 15.55], [-5.1, 3.6, 16.79], [-3.83, 2.7, 16.81], [-3.82, 1.8, 18.12], [-0.0, 0.91, 18.09], [-5.1, 3.4, 19.09], [-3.85, 2.75, 19.31], [-2.27, 0.53, 39.45], [-1.36, 2.34, 38.42], [-3.74, 0.53, 38.34], [-4.06, 2.33, 38.62], [-0.04, 0.53, 37.07], [-2.66, 0.53, 36.89], [-3.88, 2.34, 35.59], [-1.3, 0.53, 35.65], [-1.3, 2.33, 35.63], [-2.57, 0.53, 34.23], [-0.02, 0.53, 34.28], [-1.31, 2.33, 32.9], [-3.87, 0.53, 32.9], [-3.86, 2.33, 32.9], [-0.04, 0.53, 31.53], [-2.59, 0.53, 31.53], [-3.87, 2.33, 30.17], [-1.31, 0.53, 30.16], [-1.31, 2.33, 30.17], [-2.59, 0.53, 28.8], [-0.04, 0.53, 28.8], [-1.31, 2.33, 27.43], [-3.87, 0.53, 27.43], [-3.86, 2.33, 27.43], [-0.02, 0.53, 26.04], [-2.58, 0.53, 26.08], [-3.88, 2.33, 24.74], [-1.31, 0.53, 24.7], [-1.3, 2.33, 24.72], [-2.61, 0.53, 23.4], [-0.1, 0.53, 23.24], [-1.34, 2.33, 21.88], [-3.8, 0.53, 22.08], [-3.98, 2.34, 22.03], [-2.54, 0.57, 20.76]], "relaxed_positions_A": [[-2.55, 3.42, 6.85], [-1.28, 2.76, 6.63], [-1.28, 1.8, 7.85], [-2.55, 0.92, 7.87], [-2.55, 3.61, 9.19], [-1.28, 2.71, 9.17], [-1.28, 1.81, 10.44], [-2.55, 0.9, 10.44], [-2.55, 3.61, 11.72], [-1.28, 2.71, 11.72], [-1.28, 1.81, 13.0], [-2.55, 0.9, 13.0], [-2.55, 0.0, 14.27], [-1.28, 2.71, 14.27], [-1.28, 1.81, 15.55], [-2.55, 0.9, 15.55], [-2.55, -0.0, 16.84], [-1.28, 2.7, 16.83], [-1.29, 1.79, 18.13], [-2.55, 0.92, 18.14], [-2.57, 3.56, 19.4], [-1.25, 2.73, 19.38], [-0.0, 3.42, 6.85], [-3.83, 2.76, 6.63], [-3.83, 1.8, 7.85], [-0.0, 0.92, 7.87], [-5.11, 3.61, 9.19], [-3.83, 2.71, 9.17], [-3.83, 1.81, 10.44], [-5.11, 0.9, 10.44], [0.0, 3.61, 11.72], [-3.83, 2.71, 11.72], [-3.83, 1.81, 13.0], [-5.11, 0.9, 13.0], [-5.11, 0.0, 14.27], [-3.83, 2.71, 14.27], [-3.83, 1.81, 15.55], [0.0, 0.9, 15.55], [-5.1, 3.59, 16.79], [-3.83, 2.7, 16.82], [-3.82, 1.8, 18.14], [-0.0, 0.91, 18.1], [-5.09, 3.41, 19.09], [-3.85, 2.75, 19.34], [-2.28, 0.54, 39.51], [-1.37, 2.34, 38.47], [-3.74, 0.54, 38.4], [-4.07, 2.34, 38.67], [-0.05, 0.54, 37.13], [-2.67, 0.54, 36.95], [-3.89, 2.34, 35.64], [-1.31, 0.54, 35.7], [-1.31, 2.34, 35.68], [-2.57, 0.54, 34.29], [-0.03, 0.54, 34.33], [-1.32, 2.34, 32.95], [-3.88, 0.54, 32.95], [-3.87, 2.34, 32.95], [-0.05, 0.54, 31.59], [-2.6, 0.54, 31.59], [-3.87, 2.34, 30.22], [-1.32, 0.54, 30.22], [-1.32, 2.34, 30.22], [-2.6, 0.54, 28.85], [-0.05, 0.54, 28.85], [-1.32, 2.34, 27.48], [-3.88, 0.54, 27.48], [-3.87, 2.34, 27.48], [-0.02, 0.54, 26.09], [-2.58, 0.54, 26.13], [-3.88, 2.34, 24.76], [-1.32, 0.54, 24.74], [-1.31, 2.34, 24.78], [-2.62, 0.54, 23.44], [-0.11, 0.54, 23.27], [-1.35, 2.34, 21.89], [-3.78, 0.54, 22.12], [-3.99, 2.34, 22.08], [-2.53, 0.57, 20.8]], "largest_force_eV_per_A": 0.174}, "notes_on_the_results": {"warnings": ["In the slab of LaAlO₃, the elements' potentials have shifted from the bulk's by amounts that differ by 0.51 eV, and their mean places its edges.", "LaAlO₃'s bare levels, and so the dipole, are those of its partly filled plane, and may be far from a real surface's. So may the line-up, where the crystals hardly bond."]}, "run_times": ["structure search with the learned potential PET-MAD and D3 (79 atoms): 159 s on 16 vCPUs (Intel Xeon).", "r²SCAN+rVV10 potentials and edges of a bulk crystal in our DFT code, 2 runs (2 to 5 atoms): 4 to 5 s each on 16 vCPUs (AMD EPYC).", "HSE06 band edges of a bulk crystal in our DFT code, 2 runs (2 to 5 atoms): 5 to 6 s each on 16 vCPUs (AMD EPYC).", "r²SCAN+rVV10 relaxation of a slab in our DFT code, 3 runs (35 to 79 atoms): 50 to 330 s each on 16 vCPUs (AMD EPYC).", "r²SCAN+rVV10 single point of a slab in our DFT code, 3 runs (35 to 79 atoms): 15 to 29 s each on 16 vCPUs (AMD EPYC)."]}